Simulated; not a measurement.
{"film": "amorphous In–Ge oxide (In:Ge = 5:1)", "defect": "an oxygen vacancy", "series": "Oxygen vacancies in amorphous In–Ge oxide (In:Ge = 5:1), from site to site", "method": "Plane-wave PAW DFT in our DFT code, at the one k-point (¼, ¼, ¼) and at the film's own fixed lattice. r²SCAN found the structures, with the middle of a smooth cutoff at 330 eV in the searches and then at 540 eV. HSE06, DD-PBE0 and HISS are single points at those structures, at 510 eV. DD-PBE0 has 1/ε∞ = 0.26 of exact exchange, by the film's calculated ε∞, and HISS is a double range-separated hybrid. An even number of electrons was relaxed without spin, and then tested for a lower magnetic state in r²SCAN, but in the hybrids only at saddles with a narrow gap. \"HSE06, relaxed\" is no single point, but has each structure converged again in HSE06. At each charge DFT relaxed starting structures about the site, and for a full shell that stayed there a learned potential proposed more. The lowest form at the site was taken, which needn't be the lowest in the cell. Where hops were searched, it then settled, step by step, into any lower minimum that it reaches with its electrons kept, either over less than 0.2 eV or, if that minimum is no hop away, by a way no higher than its lowest hop. Values are for the settled form unless they say otherwise. A vacancy lies at that O site of the perfect film which is left over when all O are matched to those by the least movement, so it can move while trapped electrons stay on some of the same metals. An ionised one often settles at another site, and its main level then includes that move. Annealing, which wasn't done, would let an ionised one find lower sites and the glass close up further about it, and so raise its levels. Where no other start held two electrons, some moved metals or an O by 1 to 3 Å to make room for them, and how fast such a form arises is unknown. A hop moves an O or H by over 1.5 Å to another site, or changes what an H is bonded to. It keeps any trapped electrons at every minimum and saddle on its way, and in r²SCAN has a barrier back of at least 0.15 eV. Its barrier is r²SCAN's highest saddle over the start, with no zero-point energy or correction for images. Where it has several, those within 0.1 eV of that one were tested too, and some lower ones, as where its prefactor is large. Its rate adds the waiting time over any of them that lengthens the wait by a quarter or more in some method. An untested one may still be the slowest. A rate is along that one way, and counts no time in any minimum but the start. A hop's end may fall further. A single hop may be undone, so these aren't the activation energies of diffusion. Climbing-image nudged elastic bands (NEBs) ran towards the likeliest neighbouring minima. A saddle was sought at each hump, and any that converged was relaxed down both sides, until saddles, or NEBs with no hump, joined the two ends, or a few rounds had run. The lowest hops found are given, with each sort of end in turn. Rates are from harmonic transition-state theory with quantum modes and no thermal expansion, times Skodje and Truhlar's tunnelling factor for a parabolic barrier. A prefactor is one saddle's rate divided by exp(−barrier/kT), so it includes the zero-point energy, which the barrier leaves out. Every method's rate has r²SCAN's prefactor, in which any other mode within 15 cm⁻¹ of zero counts as 15. The modes are the whole cell's, at the lower cutoff. Structures and charges are r²SCAN's. A metal counts as bonded to O and to H within 2.65 and 2.45 Å for In and 2.35 and 2.1 Å for Ge. A bond to O is broken or made if it passes that by 0.15 Å on both sides. Coordinates are in Å from the O, the vacant site, the H or the middle of two H.", "film's_making": "The film is modelled by 6 cubic and periodic cells of 155 atoms, with no surface and no hydrogen of their own. They're fully oxidised (In at +3, Ge at +4), so no cation dopes them, and they have no carriers. A learned potential cooled each from a melt, at 30 K/ps from 1,900 to 700 K, at no pressure. Its cations began mixed at random, and cells so small can't show whether they would separate. 1 more of this film's cells was dropped for beginning to crystallise. r²SCAN relaxed the cells to zero pressure, though a cube keeps a shear stress, mostly of 1 to 2 GPa, and aged them: it put a vacancy (neutral, and +2) or a proton at each O, or a hydride beside each metal atom, relaxed, undid that and relaxed again, and kept forms that were over 0.04 eV lower with no O–O or metal–metal bond. A wider search can still find lower ones. A sputtered or ALD film isn't made so, and its structure may differ.", "known_errors": "A random sample of defects was repeated, across some tens of amorphous oxides of In or Sn with various other cations. At the same structures, 55 r²SCAN barriers differed in VASP by 0.04 eV (root mean square; 5% of their mean). Against the RPA at the same structures, 227 barriers differed by 14% of their mean in r²SCAN, 8% in HSE06, 7% in DD-PBE0 and 18% in HISS (root mean squares). On average r²SCAN's were 7% lower, and HISS's 7% higher. The following tests are of the same methods in amorphous In–Ga–Zn oxides, and not in this film. At 34 sites r²SCAN's search was repeated with twice the effort and another seed. Of their 50 lowest barriers, 37 stayed within 0.05 eV. The rest moved by a median of 24%, and three several-fold, mostly as the defect began in another form. At the full cutoff and with opposite finite differences, 12 hops' r²SCAN prefactors moved by 0.08 of a decade (root mean square; 20%), but the harmonic approximation itself wasn't tested. Converged again in cells eight times as large, in r²SCAN at the lower cutoff, 61 barriers moved by 0.10 eV (root mean square; 12% of their mean), and most where the defect rearranges the film widely. Nine more had saddles whose filled level lay over r²SCAN's conduction edge or within 0.3 eV of it, and at least four of those ionised. Even with their electrons kept at the defect, the nine fell by 25% on average (17% in HSE06 at those structures), and two by over 75%. ", "lab_check": "Nothing that this method gives for defects in this film has been checked against measurements. Against six measured amorphous oxides with Sn or Mg, HSE06's gaps were on average 31% too narrow, and HISS's and DD-PBE0's 12 and 15% off (root mean squares). What follows is of the same method in oxides of In, Ga and Zn alone. We found no measured barrier or rate that is known to be this defect's, so these values are unchecked. Models of films' anneals and transistors' drift that were built on like calculations have missed their tests against measurements.", "cell": {"atoms": "In50 Ge10 O95", "side_Å": 12.7, "film's_density_g/cm³": 6.45}, "site": "cell 6, site 65 (In4), an O that was chosen at random, apart from its cell's others", "charges": [{"charge": "+2", "start": {"vacant_O_site_in_the_perfect_film,_which_isn't_the_chosen_one": {"its_metals_(and_how_many_O_each_has)": "In at 2.11 Å (5 O), In at 2.12 Å (6 O), In at 2.41 Å (7 O), In at 2.48 Å (6 O)", "Bader_charge_e": -1.28, "electron's_potential_energy_over_the_mean_at_O_eV": 0.47}}, "search": "14 relaxations at neighbouring places, 27 NEBs and 30 saddles", "hops": [{"hop": "the vacancy moves", "saddles_on_the_way": 2, "film's_change": {"furthest_move": "O by 1.87 Å", "move_over_0.5_Å": "9 O and 4 In", "bonds_broken": "7 In–O", "bonds_made": "11 In–O"}, "saddle": {"its_unstable_mode_moves_most": "O", "moving_O's_metals": "In at 2.07 Å (6 O), In at 2.17 Å (6 O), In at 2.20 Å (5 O)", "atoms_within_3.5_Å_of_the_moving_O_xyz": "O 0.00 0.00 0.00; In 0.13 -2.06 -0.13; In 2.04 0.73 -0.22; In -0.60 1.93 0.89; O 0.85 2.48 -0.50; O 2.33 -1.46 0.16; O 1.86 1.06 1.91; O -2.50 1.67 0.05; O 0.27 -2.17 2.14; In 0.73 -0.27 2.97; O -0.96 -2.19 -1.97; O -0.82 1.15 2.91; In -1.22 -0.45 -2.96; O -1.77 -2.71 0.58", "imaginary_wavenumber_cm⁻¹": 61}, "end": {"metals_about_the_emptied_site": "In3"}, "end_over_the_start_eV": {"r²SCAN": 0.63, "HSE06": 0.71, "DD-PBE0": 0.72, "HISS": 0.8, "HSE06, relaxed": 0.7}, "barrier_eV": {"r²SCAN": 0.89, "HSE06": 0.94, "DD-PBE0": 0.95, "HISS": 1.01, "HSE06, relaxed": 0.89}, "barrier's_range_across_methods": {"eV": 0.13, "percent_of_their_mean": 14}, "zero-point_change_eV": -0.01, "rates": {"100 °C": {"prefactor_THz": 1.3, "log10_of_the_rate_per_second": {"r²SCAN": 0.1, "HSE06": -0.6, "DD-PBE0": -0.7, "HISS": -1.6, "HSE06, relaxed": 0.1}, "range_in_decades": 1.7}, "250 °C": {"prefactor_THz": 1.2, "log10_of_the_rate_per_second": {"r²SCAN": 3.5, "HSE06": 3.0, "DD-PBE0": 3.0, "HISS": 2.3, "HSE06, relaxed": 3.5}, "range_in_decades": 1.2}, "400 °C": {"prefactor_THz": 1.2, "log10_of_the_rate_per_second": {"r²SCAN": 5.4, "HSE06": 5.0, "DD-PBE0": 5.0, "HISS": 4.5, "HSE06, relaxed": 5.4}, "range_in_decades": 1.0}}}, {"hop": "the vacancy moves", "saddles_on_the_way": 4, "film's_change": {"furthest_move": "O by 1.83 Å", "move_over_0.5_Å": "16 O, 7 In and 3 Ge", "bonds_broken": "14 In–O and 2 Ge–O", "bonds_made": "14 In–O and 3 Ge–O"}, "saddle": {"its_unstable_mode_moves_most": "O", "moving_O's_metals": "In at 2.06 Å (5 O), In at 2.14 Å (6 O), In at 2.53 Å (6 O)", "atoms_within_3.5_Å_of_the_moving_O_xyz": "O 0.00 0.00 0.00; In -1.67 0.23 -1.19; In 1.88 -0.26 0.98; In 1.62 0.30 -1.92; Ge -1.71 -1.12 1.62; O 1.92 -1.82 -0.61; O 2.59 1.25 -0.39; O -1.99 0.68 2.07; O -2.91 -0.72 0.19; O -1.45 -1.64 -2.15; O -0.97 -2.74 1.00; O -1.57 2.15 -1.86; O 1.63 1.12 2.59; O 0.02 3.13 1.12; In 0.10 3.22 -0.94", "imaginary_wavenumber_cm⁻¹": 222}, "end": {"metals_about_the_emptied_site": "In4"}, "end_over_the_start_eV": {"r²SCAN": -0.47, "HSE06": -0.27, "DD-PBE0": -0.24, "HISS": 0.06, "HSE06, relaxed": -0.29}, "barrier_eV": {"r²SCAN": 0.9, "HSE06": 1.09, "DD-PBE0": 1.13, "HISS": 1.5, "HSE06, relaxed": 1.06}, "barrier's_range_across_methods": {"eV": 0.6, "percent_of_their_mean": 53}, "zero-point_change_eV": -0.06, "rates": {"100 °C": {"prefactor_THz": 3.2, "log10_of_the_rate_per_second": {"r²SCAN": 0.3, "HSE06": -2.2, "DD-PBE0": -2.7, "HISS": -7.8, "HSE06, relaxed": -1.8}, "range_in_decades": 8.1}, "250 °C": {"prefactor_THz": 2.2, "log10_of_the_rate_per_second": {"r²SCAN": 3.7, "HSE06": 1.8, "DD-PBE0": 1.5, "HISS": -2.1, "HSE06, relaxed": 2.1}, "range_in_decades": 5.8}, "400 °C": {"prefactor_THz": 1.9, "log10_of_the_rate_per_second": {"r²SCAN": 5.5, "HSE06": 4.1, "DD-PBE0": 3.8, "HISS": 1.0, "HSE06, relaxed": 4.3}, "range_in_decades": 4.5}}}, {"hop": "the vacancy moves", "saddles_on_the_way": 1, "film's_change": {"furthest_move": "O by 2.14 Å", "move_over_0.5_Å": "3 O and 1 In", "bonds_broken": "2 In–O and 1 Ge–O", "bonds_made": "3 In–O"}, "saddle": {"its_unstable_mode_moves_most": "O", "moving_O's_metals": "In at 2.00 Å (5 O), In at 2.07 Å (6 O)", "atoms_within_3.5_Å_of_the_moving_O_xyz": "O 0.00 0.00 0.00; In -1.26 -0.54 1.46; In 1.58 -0.51 -1.25; O 2.24 -0.98 0.92; O -2.64 0.66 -0.08; In -1.86 -1.44 -1.42; In 1.91 1.02 1.80; O -0.27 -0.88 -2.70; O 1.49 1.24 -2.38; O -0.16 -2.46 1.91; O -2.42 -2.03 0.55; O -0.89 3.00 -0.81; Ge 1.62 -2.47 1.57; O 0.49 2.62 2.05; Ge -2.43 2.43 -0.18", "imaginary_wavenumber_cm⁻¹": 203}, "end": {"metals_about_the_emptied_site": "In3Ge"}, "end_over_the_start_eV": {"r²SCAN": 0.56, "HSE06": 0.64, "DD-PBE0": 0.64, "HISS": 0.72, "HSE06, relaxed": 0.63}, "barrier_eV": {"r²SCAN": 1.15, "HSE06": 1.18, "DD-PBE0": 1.18, "HISS": 1.2, "HSE06, relaxed": 1.16}, "barrier's_range_across_methods": {"eV": 0.05, "percent_of_their_mean": 4}, "zero-point_change_eV": 0.01, "rates": {"100 °C": {"prefactor_THz": 1.5, "log10_of_the_rate_per_second": {"r²SCAN": -3.4, "HSE06": -3.7, "DD-PBE0": -3.7, "HISS": -4.0, "HSE06, relaxed": -3.5}, "range_in_decades": 0.7}, "250 °C": {"prefactor_THz": 1.6, "log10_of_the_rate_per_second": {"r²SCAN": 1.1, "HSE06": 0.8, "DD-PBE0": 0.9, "HISS": 0.7, "HSE06, relaxed": 1.0}, "range_in_decades": 0.5}, "400 °C": {"prefactor_THz": 1.6, "log10_of_the_rate_per_second": {"r²SCAN": 3.6, "HSE06": 3.4, "DD-PBE0": 3.4, "HISS": 3.2, "HSE06, relaxed": 3.5}, "range_in_decades": 0.4}}}], "notes": ["The search also has a saddle that r²SCAN converged from a structure to which HSE06 had carried a higher one."]}, {"charge": "0", "start": {"vacant_O_site_in_the_perfect_film": {"its_metals_(and_how_many_O_each_has)": "In at 2.09 Å (6 O), In at 2.18 Å (6 O), In at 2.28 Å (5 O), In at 2.38 Å (5 O)", "Bader_charge_e": -1.26, "electron's_potential_energy_over_the_mean_at_O_eV": -0.02}, "trapped_electrons": {"of_the_highest_filled_level": "In with 5 O has 27% (and gains 0.76 e), In with 5 O has 9% (and gains 0.23 e)", "closest_of_those_metals": "In–In at 3.18 Å, against 3.65 in the perfect film"}}, "search": "12 relaxations at neighbouring places, 10 NEBs and 9 saddles", "ionising": "It can give electrons to the conduction band. In r²SCAN the lowest such way found has its top 0.00 eV over the start. That is only an upper bound, and has no rate, since the band lies well over its true edge at this k-point.", "hops": "None with a converged saddle and its electrons trapped all the way was found within about 3.5 eV, which doesn't show that there is none.", "notes": ["The search went on past any minimum in which its electrons stayed on the same two metals, or in the same lone pair of a Sn, Sb or Ge, and counted that as its own site."]}], "note_on_the_runs": "A run of rough relaxations has up to four, with the time of all and the steps of the longest.", "run_times": ["rough r²SCAN relaxations of a search, in our DFT code, 7 runs (154 atoms): 223 to 1,008 s each on 4 vCPUs (AMD EPYC, AMD EPYC 9755, Intel Xeon).", "rough r²SCAN bands, with their saddles and descents, in our DFT code, 37 runs (154 atoms): 228 to 10,649 s each on 4 vCPUs (AMD EPYC, AMD EPYC 9755, Intel Xeon).", "r²SCAN saddle search and single point, in our DFT code, 5 runs (154 atoms): 183 to 515 s each on 8 vCPUs (AMD EPYC, Intel Xeon).", "HSE06 saddle search and single point, in our DFT code, 4 runs (154 atoms): 26 to 51 s each on one H100.", "a rough r²SCAN saddle and its descents, in our DFT code (154 atoms): 375 s on 4 vCPUs (AMD EPYC).", "single points in HSE06, DD-PBE0, HISS, with the search for lower states, in our DFT code, 6 runs (154 atoms): 36 to 59 s each on one H100.", "r²SCAN relaxation and single point, in our DFT code, 4 runs (154 atoms): 205 to 393 s each on 8 vCPUs (AMD EPYC, AMD EPYC 9755, Intel Xeon).", "HSE06 relaxation and single point, in our DFT code, 3 runs (154 atoms): 20 to 30 s each on one H100.", "the whole cell's rough r²SCAN force constants, by finite differences, in our DFT code, 4 runs (154 atoms): 148 to 192 s each on one H100."]}